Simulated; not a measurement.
{"material": "Pmc2₁ AlInN₂(100) [wurtzite (11-20)] on C2/m Gd₃BiO₃(100)", "family": "junctions of semiconductors and insulators", "design": {"substrate": "Gd3BiO3", "film": "AlInN2", "fit": 1}, "method": "One abrupt interface between two stoichiometric slabs in vacuum, at 0 K, with the film strained to the substrate. Indices are on the axes of each space group's standard setting. Each crystal was relaxed beforehand in r²SCAN+rVV10 in VASP. The learned potential PET-MAD ranked its faces and endings, and with D3 chose the arrangement, and but for magnetic metals and some other magnets set the film's thinning and inner displacements and each slab's far face, which DFT holds as they are. r²SCAN+rVV10 in our DFT code (PAW, 480 eV, dipole correction) relaxed up to 6 Å on each side of the interface, and the same atoms of each slab alone, for up to three pairs of endings. The values are those of the pair with the highest work of separation less the cost of its two cuts, which is the potential's less what the bare slabs gain in DFT. Band edges are those of the unstrained bulk crystals in HSE06, plus any spin–orbit shift from r²SCAN in VASP, lined up by the atoms' potentials in each slab's middle, and followed to the interface along any field there.", "check_against_measurements": {"summary": "The valence offsets were compared with published measurements on 103 pairs, whatever face was measured, and the conduction offsets on 40, many of them derived from measured gaps. They were 0.91 and 0.93 eV off (root mean square). Half of the valence offsets were within 0.38 eV, but 19 missed by over 1 eV, and the worst by 3.9 eV. Sorted afterwards, those with a face that is said to be made neutral by a partly filled plane, or with a warning of a field, did no better than predicting no change, and those with a gap of over 6 eV were about 1.2 eV off. The work and the dipole are unchecked. About a fifth of the library was added after this comparison: most of its magnets, ordered alloys and semimetals, every crystal of over 24 atoms, and those with Pr, Nd or a noble gas.", "properties": {"valence offset": {"bar": "missed, with a mean error in a change of 0.92 eV, against a bar of 0.35 and 1.76 for predicting no change", "least_change_taken_as_resolved": "0.95 eV"}, "conduction offset": {"bar": "missed, with a mean error in a change of 0.70 eV, against a bar of 0.35 and 1.42 for predicting no change", "least_change_taken_as_resolved": "0.95 eV"}}}, "known_limit": "Where our DFT code holds a lanthanide's 4f shell in the core, it uses pslibrary's PAW files with an added f projector. That projector was set by agreement with VASP, so a repeat in VASP isn't wholly independent.", "warnings": ["Spin–orbit coupling may close or invert Gd₃BiO₃'s gap, which these edges don't allow for, so they may be out by a few tenths of an eV.", "Under this face, AlInN₂'s ordered cell has planes with unlike shares of In and Al, where a random alloy's are alike. So its bare levels and the values belong to this ordering and ending, and needn't be the alloy's.", "The 4f electrons of Gd are held in the core, as for a trivalent atom, by pslibrary's PAW files with an added f projector that was set by agreement with VASP.", "AlInN₂ is a small ordered cell, which stands for a crystal whose mixed atoms are usually disordered. Its gap and band edges may differ from a random one's by a few tenths of an eV.", "Nothing tests how far the two crystals would react in time, or whether this interface could be grown. Other faces, endings or oxygen contents can give very different values."], "caution": "Some of these results are doubtful; see the notes after them.", "substrate": {"formula": "Gd3BiO3", "space_group": "C2/m", "lattice_lengths_A": [13.196, 3.935, 11.794], "face": "(100)", "cells_in_the_ending": 1, "outer_planes_before_relaxing": "O, Gd₂Bi at 0.7 Å, GdO at 1.1 Å, O at 1.5 Å", "on_the_relaxed_bare_face": "each element's outermost atom lies at a depth of 0.0 Å for O, 0.4 Å for Bi and 0.6 Å for Gd", "hse06_gap_eV": 0.62, "r2scan_rvv10_gap_without_spin_orbit_coupling_eV": 0.48, "spin_orbit_coupling_included": true, "bare_ionisation_energy_eV": 2.58, "bare_electron_affinity_eV": 1.96}, "film": {"formula": "AlInN2", "space_group": "Pmc2_1", "lattice_lengths_A": [3.288, 5.762, 5.368], "face": "(100)", "cells_in_the_ending": 1, "outer_planes_before_relaxing": "Al₂N₂, In₂N₂ at 1.6 Å", "on_the_relaxed_bare_face": "each element's outermost atom lies at a depth of 0.0 Å for N, 0.3 Å for Al and 1.6 Å for In", "note": "The lattice lengths are the unstrained crystal's, and the bare levels the strained film's.", "hse06_gap_eV": 2.51, "r2scan_rvv10_gap_without_spin_orbit_coupling_eV": 1.75, "spin_orbit_coupling_included": true, "bare_ionisation_energy_eV": 6.76, "bare_electron_affinity_eV": 4.25}, "fit": "3 cells of AlInN₂(100) on 2 of Gd₃BiO₃(100), with [01-1] along [010], in 92.8 Å² and 256 atoms; the film is strained by +3.6% and −3.5% in the plane and +0.5% along its normal", "values": {"valence_offset_eV": -3.12, "conduction_offset_eV": -1.22, "work_of_separation_J_per_m2": 1.78, "shortest_distance_across_A": 1.79, "interface_dipole_eV": 1.06, "alignment": "a broken gap (type III), with the lower conduction edge in AlInN₂ and the higher valence edge in Gd₃BiO₃"}, "standard_errors": {"valence_offset_eV": 0.2, "conduction_offset_eV": 0.2, "interface_dipole_eV": 0.2}, "definitions": {"valence_offset_eV": "The film's valence edge less the substrate's.", "conduction_offset_eV": "The film's conduction edge less the substrate's.", "work_of_separation_J_per_m2": "The energy to part the interface into two relaxed slabs, with the film still strained.", "shortest_distance_across_A": "The shortest distance between an atom of the substrate and one of the film.", "interface_dipole_eV": "How far joining raises the film's levels against the substrate's, from where a common vacuum level puts them.", "standard_errors": "Rough allowances for tied endings, a field in a slab, charge in r²SCAN's bands or a semimetal's gap on the k-mesh. They aren't statistical, and leave out the method's own error."}, "search": ["the learned potential PET-MAD, with D3's dispersion, relaxed 32 placings of 2 pairs of endings, and has a work of separation of 1.91 J/m² for this one", "Gd₃BiO₃ ends, before relaxing and in one cell of its face, in O, Gd₂Bi at 0.7 Å, GdO at 1.1 Å, O at 1.5 Å", "AlInN₂ ends, before relaxing and in one cell of its face, in Al₂N₂, In₂N₂ at 1.6 Å", "AlInN₂'s indices are on its ordered cell's axes, and its (100) is the (11-20) face of its parent wurtzite", "the potential has no spin, and was given Y in place of Gd"], "other_endings": ["in the same DFT with AlInN₂ ending in In₂N₂, Al₂N₂ at 1.6 Å, which ranks 0.16 J/m² behind: valence offset −2.65 eV, conduction offset −0.75 eV, dipole +0.56 eV and work of separation 1.61 J/m², with a bare ionisation energy of 5.79 eV for AlInN₂ and In–O nearest across (its joined cell's furthest atom, of O, moved 0.75 Å; less sure, for a field in a slab, charge in r²SCAN's own bands, states deep in a bare slab's gap and a rearranged bare slab)"], "bonding": "shortest distance across 1.79 Å (Al–O, the film's atom first); contacts within 1.17 times their covalent radii and 0.7 Å of both atoms' shortest: Al–O 2.2 per nm² at 1.79 Å, N–Gd 6.5 per nm² at 2.42–2.68 Å, Al–Bi 2.2 per nm² at 2.80–2.82 Å, Al–Gd 1.1 per nm² at 3.12 Å", "structure": {"cell_A": [[-7.869, 0.0, 0.0], [-3.935, -11.794, 0.0], [0.0, 0.0, 56.0]], "symbols": "O Bi Gd Gd Gd O O O O Gd Gd Gd Bi O O Bi Gd Gd Gd O O O O Gd Gd Gd Bi O O Bi Gd Gd Gd O O O O Gd Gd Gd Bi O O Bi Gd Gd Gd O O O O Gd Gd Gd Bi O O Bi Gd Gd Gd O O O O Gd Gd Gd Bi O O Bi Gd Gd Gd O O O O Gd Gd Gd Bi O O Bi Gd Gd Gd O O O O Gd Gd Gd Bi O O Bi Gd Gd Gd O O O O Gd Gd Gd Bi O In In N N Al Al N N In In N N Al Al N N In In N N Al Al N N In In N N Al Al N N In In N N Al Al N N In In N N Al Al N N In In N N Al Al N N In In N N Al Al N N In In N N Al Al N N In In N N Al Al N N In In N N Al Al N N In In N N Al Al N N In In N N Al Al N N In In N N Al Al N N In In N N Al Al N N In In N N Al Al N N In In N N Al Al N N In In N N Al Al N N", "substrate_atoms": 112, "positions_from_the_learned_potential_A": [[-3.94, -8.83, 7.44], [-5.9, -3.73, 7.65], [-7.87, -6.65, 8.06], [-7.87, -1.17, 8.12], [-5.9, -9.48, 8.25], [-5.9, -0.04, 8.4], [-5.9, -7.32, 8.77], [-3.94, -5.97, 10.16], [-7.87, -1.45, 10.32], [-7.87, -3.8, 10.47], [-5.91, -0.3, 10.81], [-5.9, -6.72, 10.95], [-7.87, -9.6, 10.93], [-5.9, -4.24, 11.54], [-5.9, -0.42, 13.0], [-3.93, -6.85, 13.66], [-5.9, -9.69, 13.68], [-5.9, -4.28, 13.77], [-7.87, -0.87, 14.05], [-3.93, -3.19, 14.13], [-7.87, -10.49, 14.47], [-5.9, -9.11, 15.87], [-5.9, -4.61, 16.21], [-5.9, -6.93, 16.3], [-3.93, -3.52, 16.57], [-3.93, -9.9, 16.66], [-5.9, -0.95, 16.68], [-7.87, -7.38, 17.34], [-3.93, -3.58, 18.8], [-5.9, -10.01, 19.46], [-7.87, -1.05, 19.47], [-7.87, -7.44, 19.56], [-5.9, -4.03, 19.84], [-5.9, -6.35, 19.93], [-5.9, -1.85, 20.26], [-3.93, -0.47, 21.67], [-7.87, -7.77, 22.0], [-7.87, -10.08, 22.09], [-5.9, -6.67, 22.36], [-5.9, -1.27, 22.46], [-7.87, -4.11, 22.47], [-5.9, -10.54, 23.13], [-5.85, -6.78, 24.53], [-3.91, -1.41, 25.29], [-5.76, -4.24, 25.25], [-5.97, -10.64, 25.4], [-7.83, -7.22, 25.52], [-4.01, -9.52, 25.77], [-7.74, -5.05, 25.85], [-5.65, -3.68, 27.4], [-5.95, -10.95, 27.76], [-5.41, -1.5, 28.23], [-4.1, -9.7, 28.15], [-3.8, -4.59, 28.17], [-6.18, -7.34, 28.13], [-7.32, -2.29, 28.86], [-7.87, -8.83, 7.44], [-1.97, -3.73, 7.65], [-3.94, -6.65, 8.06], [-3.94, -1.17, 8.12], [-9.84, -9.48, 8.25], [-1.97, -0.04, 8.4], [-9.84, -7.32, 8.77], [-7.87, -5.97, 10.16], [-3.94, -1.45, 10.32], [-3.94, -3.8, 10.47], [-1.97, -0.3, 10.81], [-9.84, -6.72, 10.95], [-3.93, -9.6, 10.93], [-1.97, -4.24, 11.54], [-1.97, -0.42, 13.0], [-7.87, -6.85, 13.66], [-9.84, -9.69, 13.68], [-1.97, -4.28, 13.77], [-3.93, -0.87, 14.05], [-7.87, -3.19, 14.13], [-3.93, -10.49, 14.47], [-9.84, -9.11, 15.87], [-1.97, -4.61, 16.21], [-9.84, -6.93, 16.3], [-7.87, -3.52, 16.57], [-7.87, -9.9, 16.66], [-1.97, -0.95, 16.68], [-3.93, -7.38, 17.34], [-7.87, -3.58, 18.8], [-9.84, -10.01, 19.46], [-3.93, -1.05, 19.47], [-3.93, -7.44, 19.56], [-1.97, -4.03, 19.84], [-9.84, -6.35, 19.93], [-1.97, -1.85, 20.26], [-7.87, -0.47, 21.67], [-3.93, -7.77, 22.0], [-3.93, -10.08, 22.09], [-9.84, -6.67, 22.36], [-1.97, -1.27, 22.46], [-3.93, -4.11, 22.47], [-9.84, -10.54, 23.13], [-9.81, -6.77, 24.53], [-7.85, -1.42, 25.25], [-1.87, -4.26, 25.27], [-9.92, -10.66, 25.4], [-3.89, -7.22, 25.56], [-7.97, -9.54, 25.76], [-3.83, -5.07, 25.94], [-1.74, -3.66, 27.4], [-9.96, -10.95, 27.74], [-1.58, -1.54, 28.12], [-8.06, -9.82, 28.15], [-7.66, -4.46, 28.02], [-9.87, -7.19, 28.16], [-3.52, -2.56, 28.96], [-5.62, -0.81, 48.51], [-8.84, -7.96, 48.51], [-10.89, -11.04, 48.56], [-2.55, -6.63, 48.56], [-10.73, -10.03, 46.99], [-7.48, -10.72, 46.99], [-4.12, -8.59, 47.0], [-8.93, -9.47, 47.0], [-5.48, -0.8, 45.32], [-8.84, -8.11, 45.32], [-10.91, -10.98, 45.31], [-2.59, -6.61, 45.32], [-10.74, -10.01, 43.67], [-7.49, -10.71, 43.67], [-4.14, -8.56, 43.67], [-8.94, -9.46, 43.67], [-5.48, -0.8, 42.02], [-8.83, -8.11, 42.02], [-10.92, -10.97, 42.02], [-2.58, -6.61, 42.02], [-10.74, -10.01, 40.37], [-7.49, -10.71, 40.37], [-4.14, -8.56, 40.37], [-8.94, -9.46, 40.37], [-5.48, -0.8, 38.72], [-8.83, -8.11, 38.72], [-10.92, -10.97, 38.72], [-2.58, -6.61, 38.72], [-10.74, -10.01, 37.06], [-7.49, -10.71, 37.06], [-4.14, -8.56, 37.06], [-8.94, -9.46, 37.06], [-5.48, -0.8, 35.41], [-8.83, -8.11, 35.41], [-10.92, -10.97, 35.41], [-2.58, -6.61, 35.41], [-10.73, -9.98, 33.84], [-7.5, -10.71, 33.85], [-4.13, -8.57, 33.72], [-8.92, -9.42, 33.69], [-5.58, -0.89, 32.17], [-8.71, -8.0, 32.05], [-10.92, -11.04, 32.25], [-2.54, -6.64, 32.09], [-10.51, -9.85, 30.96], [-7.74, -10.85, 31.04], [-3.99, -8.8, 30.37], [-8.79, -9.53, 30.44], [-5.62, -8.67, 48.51], [-4.91, -4.03, 48.51], [-6.95, -7.11, 48.56], [-6.48, -2.7, 48.56], [-6.79, -6.1, 46.99], [-3.55, -6.79, 46.99], [-8.05, -4.65, 47.0], [-5.0, -5.54, 47.0], [-5.48, -8.67, 45.32], [-4.91, -4.18, 45.32], [-6.98, -7.05, 45.31], [-6.53, -2.67, 45.32], [-6.81, -6.08, 43.67], [-3.55, -6.78, 43.67], [-8.07, -4.63, 43.67], [-5.01, -5.53, 43.67], [-5.48, -8.66, 42.02], [-4.9, -4.18, 42.02], [-6.98, -7.04, 42.02], [-6.52, -2.68, 42.02], [-6.81, -6.08, 40.37], [-3.55, -6.78, 40.37], [-8.07, -4.63, 40.37], [-5.01, -5.53, 40.37], [-5.48, -8.66, 38.72], [-4.9, -4.18, 38.72], [-6.98, -7.04, 38.72], [-6.52, -2.68, 38.72], [-6.81, -6.08, 37.06], [-3.55, -6.78, 37.06], [-8.07, -4.63, 37.06], [-5.01, -5.53, 37.06], [-5.48, -8.66, 35.41], [-4.9, -4.18, 35.41], [-6.98, -7.04, 35.41], [-6.52, -2.68, 35.41], [-6.77, -6.07, 33.78], [-3.54, -6.78, 33.77], [-8.09, -4.68, 33.7], [-4.98, -5.51, 33.73], [-5.42, -8.7, 32.02], [-4.91, -4.2, 32.04], [-6.85, -7.04, 32.09], [-6.61, -2.7, 32.09], [-6.59, -5.97, 30.55], [-3.53, -6.93, 30.5], [-7.91, -4.64, 30.34], [-4.77, -5.5, 30.32], [-1.68, -4.74, 48.51], [-0.97, -0.1, 48.51], [-3.02, -3.18, 48.56], [-6.48, -10.56, 48.56], [-2.86, -2.17, 46.99], [-7.48, -2.86, 46.99], [-4.12, -0.72, 47.0], [-1.06, -1.6, 47.0], [-9.41, -4.74, 45.32], [-0.97, -0.25, 45.32], [-3.05, -3.12, 45.31], [-6.53, -10.54, 45.32], [-2.88, -2.14, 43.67], [-7.49, -2.85, 43.67], [-4.14, -0.7, 43.67], [-1.07, -1.6, 43.67], [-9.42, -4.73, 42.02], [-0.96, -0.25, 42.02], [-3.05, -3.11, 42.02], [-6.52, -10.54, 42.02], [-2.88, -2.14, 40.37], [-7.49, -2.85, 40.37], [-4.14, -0.7, 40.37], [-1.07, -1.6, 40.37], [-9.42, -4.73, 38.72], [-0.96, -0.25, 38.72], [-3.05, -3.11, 38.72], [-6.52, -10.54, 38.72], [-2.88, -2.14, 37.06], [-7.49, -2.85, 37.06], [-4.14, -0.7, 37.06], [-1.07, -1.6, 37.06], [-9.42, -4.73, 35.41], [-0.96, -0.25, 35.41], [-3.05, -3.11, 35.41], [-6.52, -10.54, 35.41], [-2.87, -2.16, 33.79], [-7.52, -2.88, 33.79], [-4.14, -0.7, 33.73], [-1.08, -1.6, 33.75], [-9.4, -4.75, 31.97], [-0.98, -0.27, 32.09], [-3.09, -3.13, 32.14], [-6.46, -10.54, 32.25], [-3.09, -2.02, 30.63], [-7.73, -2.77, 30.56], [-4.35, -0.64, 30.39], [-1.32, -1.54, 30.44]], "relaxed_positions_A": [[-3.94, -8.83, 7.44], [-5.9, -3.73, 7.65], [-7.87, -6.65, 8.06], [-7.87, -1.17, 8.12], [-5.9, -9.48, 8.25], [-5.9, -0.04, 8.4], [-5.9, -7.32, 8.77], [-3.94, -5.97, 10.16], [-7.87, -1.45, 10.32], [-7.87, -3.8, 10.47], [-5.91, -0.3, 10.81], [-5.9, -6.72, 10.95], [-7.87, -9.6, 10.93], [-5.9, -4.24, 11.54], [-5.9, -0.42, 13.0], [-3.93, -6.85, 13.66], [-5.9, -9.69, 13.68], [-5.9, -4.28, 13.77], [-7.87, -0.87, 14.05], [-3.93, -3.19, 14.13], [-7.87, -10.49, 14.47], [-5.9, -9.11, 15.87], [-5.9, -4.61, 16.21], [-5.9, -6.93, 16.3], [-3.93, -3.52, 16.57], [-3.93, -9.9, 16.66], [-5.9, -0.95, 16.68], [-7.87, -7.38, 17.34], [-3.93, -3.58, 18.8], [-5.9, -10.01, 19.46], [-7.87, -1.05, 19.47], [-7.87, -7.44, 19.56], [-5.9, -4.03, 19.84], [-5.9, -6.35, 19.93], [-5.9, -1.85, 20.26], [-3.93, -0.47, 21.67], [-7.87, -7.77, 22.0], [-7.87, -10.08, 22.09], [-5.9, -6.67, 22.36], [-5.9, -1.27, 22.46], [-7.87, -4.11, 22.47], [-5.9, -10.54, 23.13], [-5.87, -6.86, 24.54], [-3.89, -1.38, 25.34], [-5.78, -4.12, 25.23], [-5.96, -10.66, 25.42], [-7.85, -7.21, 25.52], [-4.0, -9.51, 25.85], [-7.76, -5.02, 25.87], [-5.68, -3.63, 27.42], [-5.96, -10.93, 27.88], [-5.44, -1.47, 28.22], [-4.08, -9.66, 28.18], [-3.82, -4.6, 28.18], [-6.13, -7.29, 28.13], [-7.33, -2.27, 28.95], [-7.87, -8.83, 7.44], [-1.97, -3.73, 7.65], [-3.94, -6.65, 8.06], [-3.94, -1.17, 8.12], [-9.84, -9.48, 8.25], [-1.97, -0.04, 8.4], [-9.84, -7.32, 8.77], [-7.87, -5.97, 10.16], [-3.94, -1.45, 10.32], [-3.94, -3.8, 10.47], [-1.97, -0.3, 10.81], [-9.84, -6.72, 10.95], [-3.93, -9.6, 10.93], [-1.97, -4.24, 11.54], [-1.97, -0.42, 13.0], [-7.87, -6.85, 13.66], [-9.84, -9.69, 13.68], [-1.97, -4.28, 13.77], [-3.93, -0.87, 14.05], [-7.87, -3.19, 14.13], [-3.93, -10.49, 14.47], [-9.84, -9.11, 15.87], [-1.97, -4.61, 16.21], [-9.84, -6.93, 16.3], [-7.87, -3.52, 16.57], [-7.87, -9.9, 16.66], [-1.97, -0.95, 16.68], [-3.93, -7.38, 17.34], [-7.87, -3.58, 18.8], [-9.84, -10.01, 19.46], [-3.93, -1.05, 19.47], [-3.93, -7.44, 19.56], [-1.97, -4.03, 19.84], [-9.84, -6.35, 19.93], [-1.97, -1.85, 20.26], [-7.87, -0.47, 21.67], [-3.93, -7.77, 22.0], [-3.93, -10.08, 22.09], [-9.84, -6.67, 22.36], [-1.97, -1.27, 22.46], [-3.93, -4.11, 22.47], [-9.84, -10.54, 23.13], [-9.83, -6.8, 24.55], [-7.85, -1.4, 25.28], [-1.89, -4.17, 25.24], [-9.92, -10.7, 25.42], [-3.91, -7.2, 25.57], [-7.96, -9.54, 25.83], [-3.86, -5.03, 25.95], [-1.78, -3.63, 27.43], [-9.98, -10.94, 27.84], [-1.6, -1.49, 28.13], [-8.04, -9.79, 28.17], [-7.69, -4.46, 28.05], [-9.82, -7.14, 28.19], [-3.54, -2.57, 29.06], [-5.6, -0.8, 48.6], [-8.83, -7.96, 48.6], [-10.87, -11.03, 48.64], [-2.53, -6.62, 48.65], [-10.71, -10.03, 47.07], [-7.47, -10.72, 47.08], [-4.1, -8.58, 47.09], [-8.92, -9.46, 47.09], [-5.46, -0.8, 45.41], [-8.83, -8.1, 45.4], [-10.9, -10.97, 45.4], [-2.58, -6.6, 45.4], [-10.73, -10.0, 43.76], [-7.47, -10.71, 43.76], [-4.12, -8.56, 43.76], [-8.93, -9.46, 43.76], [-5.47, -0.79, 42.11], [-8.82, -8.11, 42.11], [-10.9, -10.96, 42.11], [-2.57, -6.6, 42.11], [-10.73, -10.0, 40.46], [-7.47, -10.71, 40.46], [-4.12, -8.56, 40.46], [-8.93, -9.46, 40.46], [-5.47, -0.79, 38.8], [-8.82, -8.11, 38.8], [-10.9, -10.96, 38.8], [-2.57, -6.6, 38.8], [-10.73, -10.0, 37.15], [-7.47, -10.71, 37.15], [-4.12, -8.56, 37.15], [-8.93, -9.46, 37.15], [-5.47, -0.79, 35.5], [-8.82, -8.11, 35.5], [-10.9, -10.96, 35.5], [-2.57, -6.6, 35.5], [-10.72, -9.98, 33.91], [-7.48, -10.7, 33.93], [-4.12, -8.56, 33.82], [-8.91, -9.42, 33.79], [-5.55, -0.88, 32.26], [-8.71, -8.0, 32.11], [-10.91, -11.03, 32.33], [-2.53, -6.64, 32.18], [-10.49, -9.88, 30.99], [-7.68, -10.84, 31.09], [-3.96, -8.79, 30.47], [-8.77, -9.52, 30.54], [-5.6, -8.67, 48.6], [-4.89, -4.02, 48.6], [-6.94, -7.1, 48.64], [-6.47, -2.69, 48.65], [-6.78, -6.09, 47.07], [-3.53, -6.79, 47.08], [-8.04, -4.65, 47.09], [-4.98, -5.53, 47.09], [-5.46, -8.66, 45.41], [-4.89, -4.17, 45.4], [-6.97, -7.04, 45.4], [-6.51, -2.67, 45.4], [-6.8, -6.07, 43.76], [-3.54, -6.78, 43.76], [-8.06, -4.63, 43.76], [-4.99, -5.53, 43.76], [-5.47, -8.65, 42.11], [-4.88, -4.18, 42.11], [-6.97, -7.03, 42.11], [-6.5, -2.67, 42.11], [-6.8, -6.07, 40.46], [-3.54, -6.78, 40.46], [-8.06, -4.63, 40.46], [-4.99, -5.53, 40.46], [-5.47, -8.65, 38.8], [-4.88, -4.18, 38.8], [-6.97, -7.03, 38.8], [-6.5, -2.67, 38.8], [-6.8, -6.07, 37.15], [-3.54, -6.78, 37.15], [-8.06, -4.63, 37.15], [-4.99, -5.53, 37.15], [-5.47, -8.65, 35.5], [-4.88, -4.18, 35.5], [-6.97, -7.03, 35.5], [-6.5, -2.67, 35.5], [-6.76, -6.07, 33.85], [-3.53, -6.77, 33.84], [-8.08, -4.67, 33.8], [-4.97, -5.5, 33.83], [-5.39, -8.68, 32.08], [-4.91, -4.21, 32.1], [-6.84, -7.03, 32.17], [-6.59, -2.68, 32.18], [-6.58, -6.01, 30.58], [-3.5, -6.92, 30.53], [-7.89, -4.63, 30.46], [-4.77, -5.53, 30.42], [-1.67, -4.74, 48.6], [-0.96, -0.09, 48.6], [-3.01, -3.17, 48.64], [-6.47, -10.56, 48.65], [-2.84, -2.16, 47.07], [-7.47, -2.86, 47.08], [-4.1, -0.72, 47.09], [-1.05, -1.6, 47.09], [-9.4, -4.73, 45.41], [-0.96, -0.24, 45.4], [-3.03, -3.11, 45.4], [-6.51, -10.53, 45.4], [-2.86, -2.14, 43.76], [-7.47, -2.85, 43.76], [-4.12, -0.7, 43.76], [-1.06, -1.59, 43.76], [-9.4, -4.72, 42.11], [-0.95, -0.25, 42.11], [-3.03, -3.1, 42.11], [-6.5, -10.53, 42.11], [-2.86, -2.14, 40.46], [-7.47, -2.85, 40.46], [-4.12, -0.7, 40.46], [-1.06, -1.59, 40.46], [-9.4, -4.72, 38.8], [-0.95, -0.25, 38.8], [-3.03, -3.1, 38.8], [-6.5, -10.53, 38.8], [-2.86, -2.14, 37.15], [-7.47, -2.85, 37.15], [-4.12, -0.7, 37.15], [-1.06, -1.59, 37.15], [-9.4, -4.72, 35.5], [-0.95, -0.25, 35.5], [-3.03, -3.1, 35.5], [-6.5, -10.53, 35.5], [-2.85, -2.16, 33.86], [-7.51, -2.88, 33.86], [-4.11, -0.7, 33.84], [-1.06, -1.59, 33.85], [-9.38, -4.74, 32.03], [-0.98, -0.27, 32.16], [-3.09, -3.13, 32.24], [-6.43, -10.52, 32.35], [-3.08, -2.03, 30.7], [-7.71, -2.76, 30.63], [-4.32, -0.63, 30.52], [-1.31, -1.56, 30.54]], "largest_force_eV_per_A": 0.018}, "notes_on_the_results": {"warnings": ["The slab of Gd₃BiO₃ carries a field, by which its levels are put 0.46 eV higher at the interface than in its middle. The values are less sure for that.", "Alone, the slab of Gd₃BiO₃ has states deep in its gap, as a face that isn't fully reconstructed does. Its bare levels, the dipole and the work may therefore be far from a real surface's, and so may the line-up where the crystals hardly bond.", "The slab of AlInN₂ carries a field, by which its levels are put 0.27 eV lower at the interface than in its middle. The values are less sure for that.", "In r²SCAN's narrower gaps the two crystals' bands overlap, so charge that passes between them may make the offsets too small.", "Alone, the slab of Gd₃BiO₃ has rearranged, moving an atom of O by 1.3 Å. Its bare levels are that slab's, and the work is measured against it."]}, "run_times": ["structure search with the learned potential PET-MAD and D3 (256 atoms): 524 s on 16 vCPUs (AMD EPYC).", "r²SCAN+rVV10 potentials and edges of a bulk crystal in our DFT code (14 atoms): 13 s on 16 vCPUs (Intel Xeon).", "HSE06 band edges of a bulk crystal in our DFT code (14 atoms): 165 s on 16 vCPUs (Intel Xeon).", "r²SCAN+rVV10 potentials and edges of a bulk crystal in our DFT code (8 atoms): 5 s on 16 vCPUs (AMD EPYC).", "HSE06 band edges of a bulk crystal in our DFT code (8 atoms): 9 s on 16 vCPUs (AMD EPYC).", "r²SCAN+rVV10 relaxation of a slab in our DFT code, 5 runs (112 to 256 atoms): 1,086 to 23,960 s each on 16 vCPUs (Intel Xeon).", "r²SCAN+rVV10 single point of a slab in our DFT code, 2 runs (256 atoms): 1,854 to 2,369 s each on 60 vCPUs (Intel Xeon).", "r²SCAN+rVV10 single point of a slab in our DFT code (112 atoms): 626 s on 16 vCPUs (Intel Xeon).", "r²SCAN+rVV10 relaxation of a slab in our DFT code, 2 runs (144 atoms): 68 to 96 s each on 16 vCPUs (AMD EPYC, Intel Xeon).", "r²SCAN+rVV10 single point of a slab in our DFT code, 2 runs (144 atoms): 98 to 139 s each on 16 vCPUs (Intel Xeon)."]}